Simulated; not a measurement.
{"material": "Im-3m Mo(110) on Fd-3m Bi₂Sn₂O₇(110)", "family": "metals on semiconductors and insulators", "design": {"substrate": "Bi2Sn2O7", "film": "Mo", "fit": 1}, "method": "One abrupt interface between two stoichiometric slabs in vacuum, at 0 K, with the film strained to the substrate. Indices are on the axes of each space group's standard setting. Each crystal was relaxed beforehand in r²SCAN+rVV10 in VASP. The learned potential PET-MAD ranked its faces and endings, and with D3 chose the arrangement, and but for magnetic metals and some other magnets set the film's thinning and inner displacements and each slab's far face, which DFT holds as they are. r²SCAN+rVV10 in our DFT code (PAW, 480 eV, dipole correction) relaxed up to 6 Å on each side of the interface, and the same atoms of each slab alone, for up to three pairs of endings. The values are those of the pair with the highest work of separation less the cost of its two cuts, which is the potential's less what the bare slabs gain in DFT. Band edges are those of the unstrained bulk crystals in HSE06, plus any spin–orbit shift, lined up by the atoms' potentials in each slab's middle, and followed to the interface along any field there. The spin–orbit shifts of Bi₂Sn₂O₇ are HSE06's own, on that build. They're how far the whole zone's edges move, against the mean potential, when the coupling is turned on.", "check_against_measurements": {"summary": "The barriers were compared with published measurements on 249 pairs, whatever face was measured and with a pair's two barriers related by its measured gap, and were 0.45 eV off for electrons and 0.53 for holes (root mean square), with the largest misses on wide gaps. Their differences between two substrates under one metal beat predicting none, though for electrons only narrowly without the gaps of over 5 eV, but those between two metals on one substrate didn't: they were 0.44 eV off against 0.38, though 70% of those measured at 0.2 eV or more had the right sign. The works were compared with those of 62 pairs, mostly from liquid drops on ceramics or glass and then raised by 28% (the median by which the solid metals' calculated surface energies exceed their liquids' measured surface tensions), and were 0.76 J/m² too high on average, most of all on nitrides, SiC and diamond, and their differences were worse than predicting none (1.04 against 0.54 J/m²). The dipole is unchecked. Where two metals' barriers were calculated to differ by 0.65 eV or more, the measured difference was typically a third of that, so a ranking of metals is the calculation's, and may not hold in real contacts. The 25 electron barriers that were calculated at 0.6 eV or less, with 1.5 eV or more for holes, were 0.5 eV too low on average. About a fifth of the library was added after this comparison: most of its magnets, ordered alloys and semimetals, every crystal of over 24 atoms, and those with Pr, Nd or a noble gas. Eleven electron barriers with those metals, seven of them Cr's, were then 0.77 eV off, or 0.43 without Cr on BN, which was 2.2 eV too low. Three more were stopped unfinished.", "properties": {"electron barrier": {"bar": "missed, with an error in a change of substrate of 0.63 eV, against a bar of 0.40 and 1.31 for predicting no change", "least_change_taken_as_resolved": "0.65 eV"}, "hole barrier": {"bar": "missed, with an error in a change of substrate of 0.80 eV, against a bar of 0.40 and 1.71 for predicting no change", "least_change_taken_as_resolved": "0.8 eV"}}, "failed": {"a barrier's change between two metals on one substrate": "an error of 0.44 eV, against a bar of 0.40 and 0.38 for predicting no change", "work of separation": "an error in a change of 1.04 J/m², against a bar of 0.45 and 0.54 for predicting no change"}}, "known_limit": "Against measurements of liquid metals on crystals with a gap, this method's works of separation did worse than predicting no change. They are those of ideal, clean faces, and can be many times the measured ones, above all on diamond, SiC and nitrides. Our DFT code often warns that a k-mesh, which is shifted off Γ, lacks the crystal's symmetry. For 107 bulk crystals with that warning, the HSE06 gaps were within 0.1 eV of VASP's. Its effect on the slabs is untested.", "warnings": ["Nothing tests how far the two crystals would react in time, or whether this interface could be grown. Other faces, endings or oxygen contents can give very different values."], "caution": "Some of these results are doubtful; see the notes after them.", "substrate": {"formula": "Bi2Sn2O7", "space_group": "Fd-3m", "lattice_lengths_A": [10.61, 10.61, 10.61], "face": "(110)", "cells_in_the_ending": 1, "outer_planes_before_relaxing": "O₂, BiSn at 0.3 Å, O₂ at 0.7 Å, Bi₂Sn₂O₆ at 2.2 Å (the cut goes through a plane of O₄, and leaves it partly filled, with O₂)", "on_the_relaxed_bare_face": "each element's outermost atom lies at a depth of 0.0 Å for O, 0.4 Å for Bi and 0.6 Å for Sn", "hse06_gap_eV": 3.37, "r2scan_rvv10_gap_without_spin_orbit_coupling_eV": 3.09, "spin_orbit_coupling_included": true, "bare_ionisation_energy_eV": 7.22, "bare_electron_affinity_eV": 3.85}, "film": {"formula": "Mo", "space_group": "Im-3m", "lattice_lengths_A": [3.149, 3.149, 3.149], "face": "(110)", "cells_in_the_ending": 1, "outer_planes_before_relaxing": "Mo, Mo at 2.2 Å", "note": "The lattice lengths are the unstrained crystal's, and the bare levels the strained film's.", "bare_work_function_eV": 4.83}, "fit": "12 cells of Mo(110) on 1 of Bi₂Sn₂O₇(110), with [1-12] along [1-10], in 79.6 Å² and 182 atoms; the film is strained by −2.7% and −2.7% in the plane and +1.9% along its normal", "values": {"electron_barrier_eV": 0.3, "hole_barrier_eV": 3.07, "work_of_separation_J_per_m2": 2.44, "shortest_distance_across_A": 2.04, "interface_dipole_eV": 0.68}, "standard_errors": {}, "definitions": {"electron_barrier_eV": "The substrate's conduction edge less the Fermi level.", "hole_barrier_eV": "The Fermi level less the substrate's valence edge.", "work_of_separation_J_per_m2": "The energy to part the interface into two relaxed slabs, with the film still strained.", "shortest_distance_across_A": "The shortest distance between an atom of the substrate and one of the film.", "interface_dipole_eV": "How far joining raises the film's levels against the substrate's, from where a common vacuum level puts them."}, "search": ["the learned potential PET-MAD, with D3's dispersion, relaxed 32 placings, and has a work of separation of 2.31 J/m² for this one", "Bi₂Sn₂O₇ ends, before relaxing and in one cell of its face, in O₂, BiSn at 0.3 Å, O₂ at 0.7 Å, Bi₂Sn₂O₆ at 2.2 Å (the cut goes through a plane of O₄, and leaves it partly filled, with O₂)"], "other_endings": [], "bonding": "shortest distance across 2.04 Å (Mo–O, the film's atom first); contacts within 1.17 times their covalent radii and 0.7 Å of both atoms' shortest: Mo–O 15.1 per nm² at 2.04–2.24 Å, Mo–Sn 2.5 per nm² at 2.62–3.05 Å, Mo–Bi 2.5 per nm² at 2.78–2.82 Å", "structure": {"cell_A": [[7.503, 0.0, 0.0], [0.0, 10.61, 0.0], [0.0, 0.0, 46.08]], "symbols": "O O Bi Sn O O Bi Bi Sn Sn O O O O O O O O O O Bi Bi Sn Sn O O O O Bi Bi Sn Sn O O O O O O O O O O Bi Bi Sn Sn O O O O Bi Bi Sn Sn O O O O O O O O O O Bi Bi Sn Sn O O O O Bi Bi Sn Sn O O O O O O O O O O Bi Bi Sn Sn O O O O Bi Bi Sn Sn O O O O O O O O Bi Sn O O Mo Mo Mo Mo Mo Mo Mo Mo Mo Mo Mo Mo Mo Mo Mo Mo Mo Mo Mo Mo Mo Mo Mo Mo Mo Mo Mo Mo Mo Mo Mo Mo Mo Mo Mo Mo Mo Mo Mo Mo Mo Mo Mo Mo Mo Mo Mo Mo Mo Mo Mo Mo Mo Mo Mo Mo Mo Mo Mo Mo Mo Mo Mo Mo Mo Mo Mo Mo Mo Mo Mo Mo", "substrate_atoms": 110, "positions_from_the_learned_potential_A": [[5.67, 8.4, 6.97], [1.16, 7.92, 6.9], [3.98, 9.72, 7.29], [7.35, 9.35, 7.45], [1.33, 0.12, 7.65], [5.92, 0.25, 7.72], [1.62, 6.99, 8.73], [5.4, 6.33, 9.4], [1.73, 1.24, 9.26], [5.66, 1.37, 9.37], [3.43, 8.52, 8.96], [7.38, 5.56, 9.32], [7.47, 2.26, 9.28], [3.71, 0.93, 8.85], [0.13, 8.5, 9.29], [4.08, 4.67, 9.18], [1.6, 10.59, 10.83], [2.17, 2.69, 10.65], [5.25, 2.57, 10.9], [5.96, 10.57, 10.76], [0.25, 4.08, 10.99], [3.64, 9.12, 11.19], [7.49, 9.26, 11.17], [3.76, 3.96, 11.06], [5.96, 7.95, 11.48], [5.23, 5.38, 11.44], [2.2, 5.23, 11.51], [1.6, 8.02, 11.51], [5.63, 1.33, 13.0], [1.88, 1.33, 13.0], [5.63, 6.63, 13.0], [1.88, 6.63, 13.0], [0.0, 2.65, 13.0], [3.75, 0.0, 13.0], [3.75, 7.49, 13.0], [0.0, 5.77, 13.0], [3.75, 3.12, 13.0], [0.0, 10.15, 13.0], [5.3, 5.31, 14.55], [5.95, 7.96, 14.55], [1.55, 7.96, 14.55], [2.2, 5.31, 14.55], [3.75, 9.28, 14.88], [0.0, 3.98, 14.88], [3.75, 3.98, 14.88], [0.0, 9.28, 14.88], [2.2, 2.65, 15.2], [1.55, 0.0, 15.2], [5.95, 0.0, 15.2], [5.3, 2.65, 15.2], [1.88, 6.63, 16.75], [5.63, 6.63, 16.75], [1.88, 1.33, 16.75], [5.63, 1.33, 16.75], [3.75, 7.96, 16.75], [0.0, 5.31, 16.75], [0.0, 2.19, 16.75], [3.75, 0.46, 16.75], [0.0, 8.42, 16.75], [3.75, 4.84, 16.75], [1.55, 0.0, 18.3], [2.2, 2.65, 18.3], [5.3, 2.65, 18.3], [5.95, 0.0, 18.3], [0.0, 3.98, 18.63], [3.75, 9.28, 18.63], [0.0, 9.28, 18.63], [3.75, 3.98, 18.63], [5.95, 7.96, 18.95], [5.3, 5.31, 18.95], [2.2, 5.31, 18.95], [1.55, 7.96, 18.95], [5.73, 1.12, 20.38], [2.04, 1.46, 20.32], [5.61, 6.61, 20.49], [1.84, 6.62, 20.51], [0.08, 2.45, 20.32], [3.86, 10.43, 20.55], [3.74, 7.48, 20.58], [7.49, 5.81, 20.53], [3.68, 3.13, 20.48], [7.34, 10.13, 20.6], [5.23, 5.28, 22.08], [5.99, 7.9, 22.14], [1.55, 8.24, 21.85], [2.15, 5.3, 22.08], [3.62, 8.93, 22.34], [7.31, 3.92, 22.35], [3.65, 3.91, 22.36], [7.47, 9.33, 22.51], [2.17, 2.41, 22.44], [1.35, 10.45, 23.88], [6.02, 0.01, 23.03], [5.32, 2.76, 22.82], [2.02, 5.93, 24.44], [5.79, 6.67, 24.08], [2.0, 1.84, 24.36], [5.74, 1.5, 24.33], [3.62, 7.14, 23.56], [7.47, 5.31, 23.95], [0.04, 2.44, 24.25], [3.83, 1.13, 24.67], [7.49, 8.2, 24.26], [3.04, 4.04, 24.34], [1.81, 1.9, 26.45], [5.98, 1.31, 26.44], [4.11, 9.21, 25.66], [1.01, 9.33, 25.63], [6.11, 6.39, 26.71], [1.46, 4.92, 26.79], [6.43, 5.96, 39.18], [5.18, 5.08, 36.98], [6.43, 5.96, 34.71], [5.17, 5.07, 32.46], [6.44, 5.96, 30.17], [5.17, 5.07, 27.97], [6.43, 8.61, 39.18], [5.18, 7.73, 36.98], [6.43, 8.61, 34.71], [5.18, 7.72, 32.45], [6.42, 8.61, 30.2], [5.17, 7.77, 27.97], [1.42, 7.73, 39.18], [0.18, 6.85, 36.98], [1.43, 7.73, 34.71], [0.18, 6.84, 32.46], [1.43, 7.72, 30.25], [0.2, 6.82, 27.93], [3.93, 6.84, 39.18], [2.68, 5.96, 36.98], [3.93, 6.85, 34.71], [2.67, 5.96, 32.48], [3.94, 6.86, 30.21], [2.7, 5.97, 28.04], [6.43, 0.66, 39.18], [5.18, 10.38, 36.98], [6.43, 0.66, 34.71], [5.17, 10.39, 32.45], [6.43, 0.67, 30.2], [5.27, 10.43, 27.89], [1.42, 10.38, 39.18], [0.18, 9.5, 36.98], [1.43, 10.38, 34.71], [0.17, 9.51, 32.47], [1.44, 10.41, 30.15], [0.18, 9.46, 28.1], [3.93, 9.5, 39.18], [2.68, 8.62, 36.98], [3.93, 9.5, 34.71], [2.67, 8.63, 32.45], [3.93, 9.51, 30.18], [2.69, 8.57, 27.96], [6.43, 3.31, 39.18], [5.18, 2.43, 36.98], [6.43, 3.31, 34.71], [5.18, 2.42, 32.45], [6.41, 3.28, 30.19], [5.12, 2.5, 27.97], [1.42, 2.42, 39.18], [0.18, 1.54, 36.98], [1.43, 2.42, 34.71], [0.18, 1.54, 32.45], [1.44, 2.43, 30.14], [0.15, 1.55, 27.78], [3.93, 1.54, 39.18], [2.68, 0.66, 36.98], [3.93, 1.54, 34.71], [2.68, 0.67, 32.45], [3.92, 1.54, 30.11], [2.69, 0.65, 27.91], [1.42, 5.08, 39.18], [0.18, 4.19, 36.98], [1.43, 5.08, 34.71], [0.17, 4.19, 32.46], [1.43, 5.07, 30.17], [0.09, 4.11, 28.03], [3.93, 4.19, 39.18], [2.68, 3.31, 36.98], [3.93, 4.19, 34.71], [2.67, 3.3, 32.44], [3.92, 4.2, 30.22], [2.64, 3.3, 27.86]], "relaxed_positions_A": [[5.67, 8.4, 6.97], [1.16, 7.92, 6.9], [3.98, 9.72, 7.29], [7.35, 9.35, 7.45], [1.33, 0.12, 7.65], [5.92, 0.25, 7.72], [1.62, 6.99, 8.73], [5.4, 6.33, 9.4], [1.73, 1.24, 9.26], [5.66, 1.37, 9.37], [3.43, 8.52, 8.96], [7.38, 5.56, 9.32], [7.47, 2.26, 9.28], [3.71, 0.93, 8.85], [0.13, 8.5, 9.29], [4.08, 4.67, 9.18], [1.6, 10.59, 10.83], [2.17, 2.69, 10.65], [5.25, 2.57, 10.9], [5.96, 10.57, 10.76], [0.25, 4.08, 10.99], [3.64, 9.12, 11.19], [7.49, 9.26, 11.17], [3.76, 3.96, 11.06], [5.96, 7.95, 11.48], [5.23, 5.38, 11.44], [2.2, 5.23, 11.51], [1.6, 8.02, 11.51], [5.63, 1.33, 13.0], [1.88, 1.33, 13.0], [5.63, 6.63, 13.0], [1.88, 6.63, 13.0], [0.0, 2.65, 13.0], [3.75, 0.0, 13.0], [3.75, 7.49, 13.0], [0.0, 5.77, 13.0], [3.75, 3.12, 13.0], [0.0, 10.15, 13.0], [5.3, 5.31, 14.55], [5.95, 7.96, 14.55], [1.55, 7.96, 14.55], [2.2, 5.31, 14.55], [3.75, 9.28, 14.88], [0.0, 3.98, 14.88], [3.75, 3.98, 14.88], [0.0, 9.28, 14.88], [2.2, 2.65, 15.2], [1.55, 0.0, 15.2], [5.95, 0.0, 15.2], [5.3, 2.65, 15.2], [1.88, 6.63, 16.75], [5.63, 6.63, 16.75], [1.88, 1.33, 16.75], [5.63, 1.33, 16.75], [3.75, 7.96, 16.75], [0.0, 5.31, 16.75], [0.0, 2.19, 16.75], [3.75, 0.46, 16.75], [0.0, 8.42, 16.75], [3.75, 4.84, 16.75], [1.55, 0.0, 18.3], [2.2, 2.65, 18.3], [5.3, 2.65, 18.3], [5.95, 0.0, 18.3], [0.0, 3.98, 18.63], [3.75, 9.28, 18.63], [0.0, 9.28, 18.63], [3.75, 3.98, 18.63], [5.95, 7.96, 18.95], [5.3, 5.31, 18.95], [2.2, 5.31, 18.95], [1.55, 7.96, 18.95], [5.76, 1.11, 20.51], [2.05, 1.47, 20.37], [5.62, 6.62, 20.51], [1.83, 6.62, 20.51], [0.12, 2.51, 20.33], [3.93, 10.42, 20.55], [3.74, 7.47, 20.57], [7.47, 5.83, 20.49], [3.7, 3.12, 20.46], [7.38, 10.13, 20.59], [5.24, 5.26, 22.03], [5.97, 7.94, 22.12], [1.54, 8.23, 21.83], [2.15, 5.24, 22.0], [3.61, 8.87, 22.39], [7.32, 3.98, 22.38], [3.67, 3.93, 22.34], [7.49, 9.34, 22.51], [2.23, 2.37, 22.42], [1.35, 10.5, 23.84], [6.09, 0.13, 22.91], [5.34, 2.83, 22.83], [2.05, 5.9, 24.61], [5.83, 6.77, 24.21], [2.04, 1.91, 24.37], [5.78, 1.54, 24.33], [3.58, 7.05, 23.56], [7.48, 5.39, 23.98], [0.09, 2.49, 24.24], [3.86, 1.12, 24.58], [7.53, 8.24, 24.26], [2.98, 3.96, 24.3], [1.85, 1.84, 26.47], [6.05, 1.35, 26.43], [4.15, 9.29, 25.69], [1.0, 9.44, 25.62], [6.16, 6.39, 26.7], [1.67, 4.62, 26.74], [6.45, 5.97, 39.24], [5.2, 5.09, 37.03], [6.45, 5.97, 34.77], [5.2, 5.07, 32.5], [6.45, 5.97, 30.21], [5.16, 5.07, 27.96], [6.45, 8.62, 39.24], [5.2, 7.74, 37.03], [6.45, 8.62, 34.77], [5.2, 7.73, 32.5], [6.44, 8.61, 30.25], [5.17, 7.77, 28.0], [1.45, 7.74, 39.24], [0.2, 6.86, 37.03], [1.45, 7.74, 34.77], [0.2, 6.85, 32.49], [1.46, 7.74, 30.28], [0.17, 6.93, 27.97], [3.95, 6.85, 39.24], [2.7, 5.97, 37.03], [3.95, 6.86, 34.77], [2.71, 5.97, 32.52], [3.96, 6.85, 30.23], [2.66, 5.94, 28.02], [6.45, 0.66, 39.24], [5.2, 10.39, 37.03], [6.45, 0.67, 34.77], [5.2, 10.4, 32.5], [6.45, 0.67, 30.25], [5.29, 10.48, 27.93], [1.45, 10.39, 39.24], [0.2, 9.51, 37.03], [1.45, 10.39, 34.77], [0.2, 9.51, 32.52], [1.46, 10.43, 30.21], [0.22, 9.48, 28.12], [3.95, 9.51, 39.24], [2.7, 8.62, 37.03], [3.95, 9.51, 34.77], [2.7, 8.63, 32.5], [3.95, 9.5, 30.25], [2.7, 8.54, 27.98], [6.45, 3.32, 39.24], [5.2, 2.44, 37.03], [6.45, 3.32, 34.77], [5.21, 2.43, 32.51], [6.44, 3.3, 30.2], [5.18, 2.54, 27.96], [1.45, 2.43, 39.24], [0.2, 1.55, 37.03], [1.45, 2.43, 34.77], [0.2, 1.55, 32.49], [1.47, 2.44, 30.19], [0.19, 1.56, 27.81], [3.95, 1.55, 39.24], [2.7, 0.67, 37.03], [3.95, 1.55, 34.77], [2.7, 0.67, 32.5], [3.96, 1.54, 30.16], [2.74, 0.62, 27.99], [1.45, 5.09, 39.24], [0.2, 4.2, 37.03], [1.45, 5.09, 34.77], [0.2, 4.2, 32.49], [1.45, 5.08, 30.2], [0.16, 4.18, 28.03], [3.95, 4.2, 39.24], [2.7, 3.32, 37.03], [3.95, 4.2, 34.77], [2.7, 3.32, 32.48], [3.94, 4.21, 30.25], [2.72, 3.23, 27.88]], "largest_force_eV_per_A": 0.13}, "notes_on_the_results": {"warnings": ["Bi₂Sn₂O₇'s bare levels, and so the dipole, are those of its partly filled plane, and may be far from a real surface's. So may the line-up, where the crystals hardly bond.", "The joined cell has rearranged, moving an atom of O in Bi₂Sn₂O₇ by 3.3 Å, and another search could end elsewhere.", "The crystals have begun to react or mix, and the values include that. These atoms have lost at least half of their shortest bonds to their own crystal, and are bonded to the other: 4 O of Bi₂Sn₂O₇ (from Sn to Mo), 1 Bi of Bi₂Sn₂O₇ (from O to Mo) and 1 Sn of Bi₂Sn₂O₇ (from O to Mo).", "The comparison with measurements had no search of the whole zone, and took every spin–orbit shift from r²SCAN, so it doesn't test how the edges of Bi₂Sn₂O₇ are found here."]}, "run_times": ["structure search with the learned potential PET-MAD and D3 (182 atoms): 1,015 s on 16 vCPUs (AMD EPYC).", "r²SCAN+rVV10 potentials and edges of a bulk crystal in our DFT code (22 atoms): 18 s on 16 vCPUs (AMD EPYC).", "HSE06 band edges of a bulk crystal in our DFT code (22 atoms): 12 s on 60 vCPUs (AMD EPYC).", "r²SCAN+rVV10 relaxation of a slab in our DFT code, 3 runs (72 to 182 atoms): 116 to 671 s each on 16 vCPUs (AMD EPYC, Intel Xeon).", "r²SCAN+rVV10 single point of a slab in our DFT code (182 atoms): 229 s on 60 vCPUs (AMD EPYC).", "r²SCAN+rVV10 single point of a slab in our DFT code, 2 runs (72 to 110 atoms): 141 to 281 s each on 16 vCPUs (Intel Xeon).", "HSE06 band edges of Bi₂Sn₂O₇, at listed points and over the zone, in our DFT code (22 atoms): 24 s on 16 vCPUs (AMD EPYC).", "HSE06 band edges of Bi₂Sn₂O₇ over the zone, without and with spin–orbit coupling, each started from r²SCAN, in our DFT code (22 atoms): 488 s on 16 vCPUs (Intel Xeon)."]}